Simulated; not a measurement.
{"formula": "Ba2CrN3", "space_group": "P-1", "property": "pair of antisites", "of": {"defect": "Ba and Cr on each other's sites", "charge": 0}, "method": {"name": "r²SCAN supercell, relaxed in a fixed cell", "program": "dft", "known_error": "It wasn't checked against measurement; in our tests larger cells changed it by up to 0.52 eV, and may change it by more where the two atoms aren't neighbours or leave their sites."}, "notes": ["Only the neutral defect was calculated, though in a crystal with a gap a charged one may cost less.", "An element's sites are numbered in the order in which the structure lists them."], "caution": "The crystal's structure or ground state is in some doubt; see the notes after the results.", "structure": {"cell": {"a": 5.988, "b": 6.256, "c": 7.027, "alpha": 72.79, "beta": 67.5, "gamma": 63.74}, "sites": [["Ba", "2i", 0.0834, 0.1829, 0.1681], ["Ba", "2i", 0.34, 0.5591, 0.3065], ["Cr", "2i", 0.3671, 0.056, 0.6759], ["N", "2i", 0.1422, 0.3383, 0.732], ["N", "2i", 0.3169, 0.9221, 0.4968], ["N", "2i", 0.4046, 0.8493, 0.8932]], "relaxed_in": "r²SCAN", "starting_structure": "a guess, made by putting other elements into another crystal's structure, and relaxing or resizing it with learned potentials"}, "values": {"energy_to_exchange_two_nearby_atoms_eV": null}, "ground_state": {"method": "r²SCAN", "program": "dft", "energy_above_hull_meV_per_atom": 0, "magnetic_order": "none"}, "notes_on_the_results": {"notes": ["Its energy isn't settled. Of the 20 atoms over 5.0 Å away, it moves 1 by more than the 0.5 Å that is allowed. The largest such move is N's 0.70 Å, so the supercell may be too small for it, or the crystal unstable. In a supercell of 60 atoms that repeats every 10.0 Å, the calculation gave 5.22 eV for the exchange of Ba1–Cr (3.42 Å). A lone swap's energy in this crystal may be very different, so nothing here counts as a value. A learned potential (PET-OMat) gave DFT its first guess.", "The remaining notes are on the crystal's structure and ground state.", "Learned potentials relaxed some other structures of this formula and put them higher, and DFT didn't calculate them, so one may still be lower.", "At its size, the gap in r²SCAN is typically 20 to 40% too narrow, by our tests, and can be under half the real one."]}, "run_times": {"this_property": ["The learned potential PET-OMat, relaxations of a supercell with an antisite pair (60 atoms, 7 defect positions): 1.9 min on 16 vCPUs (AMD EPYC).", "r²SCAN relaxation in a fixed cell, 2 runs (60 atoms, 12 k-points, 8 steps): 33 to 35 s each on 16 vCPUs (AMD EPYC).", "r²SCAN single point, 4 runs: from 7 s (12 atoms, 240 k-points) to 56 s (60 atoms, 12 k-points, spin-polarised) on 16 vCPUs (AMD EPYC), summing to 2.5 min.", "r²SCAN single point (12 atoms, 60 k-points): 5 s on 4 vCPUs (AMD EPYC).", "Together these used 90 vCPU-minutes.", "Its runs, timed or not, include those on the perfect crystal."]}}